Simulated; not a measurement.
{"material": "amorphous Si₅₃La₂₉Al₁₈ oxide", "family": "silicate, aluminate and oxynitride glasses", "design": {"Al": 18, "Mg": 0, "Sr": 0, "La": 29, "Y": 0, "Sc": 0, "Ta": 0, "Ti": 0, "nitrogen": 0}, "nominal_atomic_percent": {"Si": 19.17, "La": 10.49, "Al": 6.51, "O": 63.83}, "method": "One small cell of this glass, which a learned potential quenched from the melt. r²SCAN in the DFT code relaxed the atoms without spin, in a cell whose volume the potential had set, and HSE06 was run on the result. A gap lies between a cell's highest filled and lowest empty levels at Γ, so tail and defect states count. The formation energy is from the elements' crystals and O₂ and N₂ molecules, with no correction. The quench is many orders of magnitude faster than any real melt's, and the glass has no hydrogen or pores, so a deposited film may be denser or lighter. This composition may crystallise or unmix when it is really melted.", "check_against_measurements": "None of these values has been checked against measurements.", "atoms_in_the_cell": {"Al": 5, "La": 9, "O": 53, "Si": 16}, "shows_crystalline_order": false, "formation_energy_ev_per_atom": -3.205, "r2scan_gap_ev": 4.667, "hse06_gap_ev": 5.822, "relaxation": {"converged": true, "steps": 7, "energy_change_ev": -0.094, "largest_force_left_ev_per_angstrom": 0.027}, "structure_from_the_learned_potential": {"cubic_cell_side_angstrom": 10.658, "positions_angstrom": {"Al": [[0.405, 3.666, 5.43], [5.24, 5.162, 3.895], [1.266, 8.953, 8.088], [3.18, 6.259, 8.485], [1.413, 8.025, 10.514]], "La": [[0.455, 0.727, 3.848], [7.746, 2.553, 9.354], [7.681, 3.201, 5.277], [3.777, 3.835, 0.585], [3.807, 2.188, 5.529], [9.917, 3.507, 1.792], [5.42, 9.32, 3.396], [9.089, 7.554, 0.071], [0.789, 0.95, 10.361]], "O": [[6.84, 7.535, 9.108], [8.336, 6.79, 7.06], [0.122, 8.732, 9.443], [8.304, 9.609, 0.308], [7.991, 4.209, 7.652], [3.853, 8.676, 5.428], [1.381, 8.626, 6.387], [0.731, 1.498, 1.885], [7.426, 8.324, 2.808], [7.998, 9.666, 4.972], [8.913, 5.806, 1.687], [9.941, 0.164, 6.224], [7.504, 2.437, 3.181], [5.398, 2.598, 9.642], [7.565, 1.219, 6.55], [0.172, 3.668, 10.258], [0.863, 6.296, 10.626], [3.851, 6.377, 6.895], [4.556, 5.985, 9.625], [7.581, 3.978, 0.541], [2.08, 4.919, 8.788], [10.061, 2.887, 4.215], [9.903, 1.586, 8.482], [5.261, 6.76, 4.61], [5.955, 8.056, 6.728], [8.929, 1.469, 0.619], [1.676, 4.129, 1.972], [6.705, 0.464, 1.821], [8.038, 9.383, 7.551], [0.543, 8.212, 1.511], [1.254, 6.339, 3.407], [3.735, 5.204, 2.977], [4.161, 10.114, 1.809], [9.968, 4.847, 6.115], [2.378, 7.77, 8.878], [9.954, 8.161, 3.842], [5.414, 0.999, 4.05], [6.553, 6.426, 0.664], [4.119, 1.523, 7.586], [10.041, 5.649, 8.678], [5.426, 3.877, 5.079], [2.435, 0.199, 5.112], [2.902, 2.021, 10.011], [1.752, 8.871, 3.765], [4.821, 8.316, 0.082], [2.378, 9.543, 0.052], [1.288, 0.087, 8.002], [1.937, 4.125, 4.67], [9.09, 10.378, 2.716], [5.006, 2.653, 2.019], [6.651, 5.086, 2.905], [4.604, 0.035, 9.781], [0.89, 2.26, 6.406]], "Si": [[3.983, 9.724, 0.275], [2.328, 9.248, 5.269], [4.697, 7.353, 5.979], [8.608, 9.025, 3.588], [8.245, 0.176, 1.316], [8.315, 10.477, 6.369], [7.38, 5.268, 1.501], [0.66, 5.052, 9.586], [4.247, 1.528, 9.182], [9.093, 5.366, 7.376], [2.143, 4.963, 3.258], [7.304, 7.931, 7.576], [0.193, 1.076, 7.297], [5.637, 7.073, 10.158], [0.706, 7.82, 3.059], [6.108, 1.74, 2.741]]}}, "structure_relaxed_by_dft": {"cubic_cell_side_angstrom": 10.658, "positions_angstrom": {"Al": [[0.417, 3.682, 5.461], [5.239, 5.153, 3.875], [1.281, 8.963, 8.075], [3.172, 6.261, 8.445], [1.42, 8.012, 10.502]], "La": [[0.43, 0.751, 3.86], [7.719, 2.524, 9.368], [7.705, 3.212, 5.31], [3.776, 3.757, 0.647], [3.831, 2.184, 5.528], [9.913, 3.511, 1.797], [5.409, 9.328, 3.356], [9.079, 7.58, 0.056], [0.748, 0.899, 10.379]], "O": [[6.789, 7.599, 9.081], [8.326, 6.769, 7.119], [0.136, 8.758, 9.446], [8.25, 9.626, 0.273], [7.979, 4.204, 7.72], [3.867, 8.691, 5.389], [1.399, 8.627, 6.37], [0.706, 1.503, 1.907], [7.428, 8.335, 2.808], [8.02, 9.718, 4.944], [8.905, 5.815, 1.658], [9.951, 0.177, 6.245], [7.542, 2.462, 3.199], [5.367, 2.546, 9.697], [7.567, 1.216, 6.593], [0.205, 3.675, 10.271], [0.928, 6.286, 10.636], [3.846, 6.388, 6.852], [4.538, 6.007, 9.595], [7.576, 3.971, 0.526], [2.057, 4.93, 8.725], [10.077, 2.934, 4.221], [9.926, 1.601, 8.499], [5.251, 6.768, 4.557], [5.969, 8.042, 6.662], [8.935, 1.462, 0.623], [1.669, 4.099, 2.013], [6.711, 0.479, 1.834], [8.048, 9.366, 7.522], [0.511, 8.206, 1.508], [1.222, 6.318, 3.39], [3.717, 5.199, 2.987], [4.155, 10.177, 1.79], [9.955, 4.819, 6.185], [2.38, 7.773, 8.855], [9.947, 8.158, 3.845], [5.477, 0.983, 4.095], [6.59, 6.436, 0.589], [4.12, 1.553, 7.588], [10.03, 5.664, 8.741], [5.443, 3.877, 5.068], [2.444, 0.195, 5.082], [2.874, 1.974, 10.02], [1.759, 8.85, 3.746], [4.817, 8.303, 0.149], [2.38, 9.513, 0.074], [1.306, 0.094, 7.998], [1.953, 4.139, 4.706], [9.117, 10.359, 2.676], [5.015, 2.649, 2.105], [6.611, 5.093, 2.836], [4.571, 10.651, 9.735], [0.905, 2.252, 6.4]], "Si": [[3.98, 9.721, 0.273], [2.335, 9.249, 5.242], [4.69, 7.356, 5.932], [8.613, 9.034, 3.572], [8.237, 0.172, 1.307], [8.33, 10.491, 6.366], [7.38, 5.279, 1.459], [0.688, 5.054, 9.599], [4.22, 1.505, 9.191], [9.088, 5.345, 7.451], [2.138, 4.955, 3.279], [7.284, 7.932, 7.559], [0.21, 1.088, 7.312], [5.617, 7.085, 10.135], [0.692, 7.809, 3.059], [6.15, 1.744, 2.791]]}}, "run_times": ["a learned potential's quench at 7 K/ps in LAMMPS, 4 melts to a run, 4 runs (398 to 401 atoms): 4,823 to 4,955 s each on 4 vCPUs (AMD EPYC).", "a learned potential's quench of 6 small cells in LAMMPS (80 atoms): 303 s on 4 vCPUs (AMD EPYC).", "r²SCAN relaxation, 6 runs (80 to 83 atoms): 30 to 73 s each on 16 vCPUs (AMD EPYC).", "r²SCAN single point, 6 runs (80 to 83 atoms): 6 to 11 s each on 16 vCPUs (AMD EPYC, Intel Xeon).", "HSE06 single point, 6 runs (80 to 83 atoms): 14 to 23 s each on 16 vCPUs (AMD EPYC)."]}